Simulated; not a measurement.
{"material": "R-3m B₁₃C₂(0001) on P6₃/mmc MgMoN₂(0001)", "family": "metals on semiconductors and insulators", "design": {"substrate": "MgMoN2", "film": "B13C2", "fit": 1}, "method": "One abrupt interface between two stoichiometric slabs in vacuum, at 0 K, with the film strained to the substrate. Indices are on the axes of each space group's standard setting. Each crystal was relaxed beforehand in r²SCAN+rVV10 in VASP. The learned potential PET-MAD ranked its faces and endings, and with D3 chose the arrangement, and but for magnetic metals and some other magnets set the film's thinning and inner displacements and each slab's far face, which DFT holds as they are. r²SCAN+rVV10 in our DFT code (PAW, 480 eV, dipole correction) relaxed up to 6 Å on each side of the interface, and the same atoms of each slab alone, for up to three pairs of endings. The values are those of the pair with the highest work of separation less the cost of its two cuts, which is the potential's less what the bare slabs gain in DFT. Band edges are those of the unstrained bulk crystals in HSE06, plus any spin–orbit shift from r²SCAN in VASP, lined up by the atoms' potentials in each slab's middle, and followed to the interface along any field there.", "check_against_measurements": {"summary": "The barriers were compared with published measurements on 249 pairs, whatever face was measured and with a pair's two barriers related by its measured gap, and were 0.45 eV off for electrons and 0.53 for holes (root mean square), with the largest misses on wide gaps. Their differences between two substrates under one metal beat predicting none, though for electrons only narrowly without the gaps of over 5 eV, but those between two metals on one substrate didn't: they were 0.44 eV off against 0.38, though 70% of those measured at 0.2 eV or more had the right sign. The works were compared with those of 62 pairs, mostly from liquid drops on ceramics or glass and then raised by 28% (the median by which the solid metals' calculated surface energies exceed their liquids' measured surface tensions), and were 0.76 J/m² too high on average, most of all on nitrides, SiC and diamond, and their differences were worse than predicting none (1.04 against 0.54 J/m²). The dipole is unchecked. Where two metals' barriers were calculated to differ by 0.65 eV or more, the measured difference was typically a third of that, so a ranking of metals is the calculation's, and may not hold in real contacts. The 25 electron barriers that were calculated at 0.6 eV or less, with 1.5 eV or more for holes, were 0.5 eV too low on average. About a fifth of the library was added after this comparison: most of its magnets, ordered alloys and semimetals, every crystal of over 24 atoms, and those with Pr, Nd or a noble gas. Eleven electron barriers with those metals, seven of them Cr's, were then 0.77 eV off, or 0.43 without Cr on BN, which was 2.2 eV too low. Three more were stopped unfinished.", "properties": {"electron barrier": {"bar": "missed, with an error in a change of substrate of 0.63 eV, against a bar of 0.40 and 1.31 for predicting no change", "least_change_taken_as_resolved": "0.65 eV"}, "hole barrier": {"bar": "missed, with an error in a change of substrate of 0.80 eV, against a bar of 0.40 and 1.71 for predicting no change", "least_change_taken_as_resolved": "0.8 eV"}}, "failed": {"a barrier's change between two metals on one substrate": "an error of 0.44 eV, against a bar of 0.40 and 0.38 for predicting no change", "work of separation": "an error in a change of 1.04 J/m², against a bar of 0.45 and 0.54 for predicting no change"}}, "known_limit": "Against measurements of liquid metals on crystals with a gap, this method's works of separation did worse than predicting no change. They are those of ideal, clean faces, and can be many times the measured ones, above all on diamond, SiC and nitrides.", "warnings": ["Nothing tests how far the two crystals would react in time, or whether this interface could be grown. Other faces, endings or oxygen contents can give very different values."], "caution": "Some of these results are doubtful; see the notes after them.", "substrate": {"formula": "MgMoN2", "space_group": "P6_3/mmc", "lattice_lengths_A": [2.906, 2.906, 10.504], "face": "(0001)", "cells_in_the_ending": 2, "outer_planes_before_relaxing": "Mg, N₂ at 1.3 Å, Mo₂ at 2.6 Å", "on_the_relaxed_bare_face": "each element's outermost atom lies at a depth of 0.0 Å for Mg, 1.1 Å for N and 2.4 Å for Mo", "hse06_gap_eV": 1.28, "r2scan_rvv10_gap_without_spin_orbit_coupling_eV": 0.87, "spin_orbit_coupling_included": true, "bare_ionisation_energy_eV": 3.23, "bare_electron_affinity_eV": 1.95}, "film": {"formula": "B13C2", "space_group": "R-3m", "lattice_lengths_A": [5.644, 5.644, 12.078], "face": "(0001)", "cells_in_the_ending": 1, "outer_planes_before_relaxing": "B₃, B at 0.6 Å, B₃ at 1.3 Å, B₃C at 2.3 Å", "on_the_relaxed_bare_face": "each element's outermost atom lies at a depth of 0.0 Å for B and 1.7 Å for C", "note": "The lattice lengths are the unstrained crystal's, and the bare levels the strained film's.", "bare_work_function_eV": 5.48}, "fit": "1 cell of B₁₃C₂(0001) on 4 of MgMoN₂(0001), with [2-1-10] along [1-210], in 29.3 Å² and 125 atoms; the film is strained by +3.0% and +3.0% in the plane and −1.0% along its normal", "values": {"electron_barrier_eV": 0.88, "hole_barrier_eV": 0.4, "work_of_separation_J_per_m2": 3.7, "shortest_distance_across_A": 1.6, "interface_dipole_eV": 2.66}, "standard_errors": {}, "definitions": {"electron_barrier_eV": "The substrate's conduction edge less the Fermi level.", "hole_barrier_eV": "The Fermi level less the substrate's valence edge.", "work_of_separation_J_per_m2": "The energy to part the interface into two relaxed slabs, with the film still strained.", "shortest_distance_across_A": "The shortest distance between an atom of the substrate and one of the film.", "interface_dipole_eV": "How far joining raises the film's levels against the substrate's, from where a common vacuum level puts them."}, "search": ["the learned potential PET-MAD, with D3's dispersion, relaxed 48 placings of 3 pairs of endings, and has a work of separation of 3.56 J/m² for this one", "MgMoN₂(0001) is made neutral by a partly filled outer plane, and ends, before relaxing and in 2 cells of its face, in Mg, N₂ at 1.3 Å, Mo₂ at 2.6 Å", "B₁₃C₂ ends, before relaxing and in one cell of its face, in B₃, B at 0.6 Å, B₃ at 1.3 Å, B₃C at 2.3 Å"], "other_endings": ["in the same DFT with B₁₃C₂ ending in B₃, B₃C at 1.0 Å, B₃C at 1.7 Å, B₃ at 2.7 Å, which ranks 0.40 J/m² behind: electron barrier 0.47 eV, hole barrier 0.81 eV, dipole +2.58 eV and work of separation 3.26 J/m², with a bare work function of 5.00 eV for B₁₃C₂ and B–N nearest across (its joined cell's furthest atom, of Mg, moved 0.26 Å; less sure, for a field in a slab and states deep in a bare slab's gap)"], "bonding": "shortest distance across 1.60 Å (B–N, the film's atom first); contacts within 1.17 times their covalent radii and 0.7 Å of both atoms' shortest: B–N 10.3 per nm² at 1.60 Å, C–Mg 3.4 per nm² at 2.17 Å, B–Mg 27.3 per nm² at 2.18–2.47 Å", "structure": {"cell_A": [[2.906, 5.034, 0.0], [-5.813, 0.0, 0.0], [0.0, 0.0, 50.4]], "symbols": "Mg N N Mo Mo N N Mg Mg N N Mo Mo N N Mg Mg N N Mo Mo N N Mg Mg N N Mo Mo N N Mg Mg N N Mo Mo N N Mg Mg N N Mo Mo N N Mg Mg N N Mo Mo N N Mg Mg N N Mo Mo N N Mg Mg N N Mo Mo N N Mg Mg N N Mo Mo N N Mg C B B B B B B C B B B B B B B C B B B B B B C B B B B B B B C B B B B B B C B B B B B B B", "substrate_atoms": 80, "positions_from_the_learned_potential_A": [[-2.9, 0.04, 6.52], [-1.45, 4.21, 7.7], [-2.9, 1.66, 7.76], [-1.45, 0.85, 9.0], [-2.91, 3.34, 8.94], [-1.45, 4.18, 10.24], [-2.91, 1.69, 10.28], [0.0, 5.03, 11.58], [-1.45, 2.52, 11.58], [-1.45, 0.84, 12.92], [-2.91, 3.36, 12.92], [-1.45, 4.19, 14.21], [-2.91, 1.68, 14.21], [-1.45, 0.84, 15.51], [-2.91, 3.36, 15.51], [-2.91, -0.0, 16.84], [-1.45, 2.52, 16.84], [-1.45, 4.19, 18.17], [-2.91, 1.68, 18.17], [-1.45, 0.84, 19.47], [-2.91, 3.36, 19.47], [-1.45, 4.19, 20.76], [-2.91, 1.68, 20.76], [-2.91, -0.0, 22.09], [-1.45, 2.52, 22.09], [-1.45, 0.84, 23.43], [-2.91, 3.36, 23.43], [-1.45, 4.19, 24.72], [-2.91, 1.68, 24.72], [-1.45, 0.84, 26.01], [-2.91, 3.36, 26.01], [-2.91, 0.0, 27.33], [-1.45, 2.52, 27.34], [-1.46, 4.19, 28.67], [-2.91, 1.68, 28.67], [-1.46, 0.81, 29.95], [-2.94, 3.37, 29.94], [-1.46, 4.29, 31.29], [-2.99, 1.63, 31.29], [-1.39, 2.48, 32.21], [0.0, 0.04, 6.52], [1.46, 4.21, 7.7], [0.0, 1.66, 7.76], [-4.36, 0.85, 9.0], [0.0, 3.34, 8.94], [1.45, 4.18, 10.24], [0.0, 1.69, 10.28], [-2.9, 5.03, 11.58], [1.45, 2.52, 11.58], [-4.36, 0.84, 12.92], [0.0, 3.36, 12.92], [1.45, 4.19, 14.21], [0.0, 1.68, 14.21], [-4.36, 0.84, 15.51], [0.0, 3.36, 15.51], [0.0, 0.0, 16.84], [1.45, 2.52, 16.84], [1.45, 4.19, 18.17], [0.0, 1.68, 18.17], [-4.36, 0.84, 19.47], [0.0, 3.36, 19.47], [1.45, 4.19, 20.76], [0.0, 1.68, 20.76], [0.0, 0.0, 22.09], [1.45, 2.52, 22.09], [-4.36, 0.84, 23.43], [0.0, 3.36, 23.43], [1.45, 4.19, 24.72], [0.0, 1.68, 24.72], [-4.36, 0.84, 26.01], [0.0, 3.36, 26.01], [0.0, 0.0, 27.33], [1.45, 2.52, 27.33], [1.45, 4.2, 28.63], [-0.0, 1.68, 28.67], [-4.36, 0.84, 29.93], [0.02, 3.37, 29.95], [1.43, 4.21, 31.11], [0.1, 1.62, 31.27], [2.01, 3.86, 32.93], [1.15, 4.37, 43.88], [-0.46, 0.09, 43.58], [-3.06, 0.09, 43.58], [1.15, 2.87, 43.59], [-3.19, 1.87, 43.16], [-0.33, 1.88, 43.16], [-1.76, 4.35, 43.16], [-1.76, 2.7, 43.12], [0.26, 0.51, 42.12], [-3.77, 0.51, 42.12], [1.15, 2.05, 42.12], [-1.76, 2.71, 41.66], [2.05, 4.91, 40.9], [0.24, 4.9, 40.91], [1.15, 3.34, 40.91], [-1.76, 2.7, 40.2], [-0.34, 3.52, 39.87], [-3.17, 3.53, 39.87], [-1.77, 1.07, 39.87], [-0.27, 0.22, 39.27], [-3.26, 0.2, 39.27], [1.15, 2.66, 39.26], [-4.67, 1.02, 39.01], [0.23, 3.87, 38.21], [2.05, 3.84, 38.21], [-1.75, 0.4, 38.21], [-4.66, 1.03, 37.57], [-0.82, 3.24, 36.93], [-2.71, 3.25, 36.89], [-1.75, 1.62, 36.93], [-4.62, 1.0, 36.14], [-3.22, 1.85, 35.85], [-0.22, 1.81, 35.89], [-1.76, 4.4, 35.86], [-0.24, 3.52, 35.29], [-3.23, 3.55, 35.2], [-1.71, 0.97, 35.29], [1.07, 4.42, 34.83], [-2.6, 2.08, 34.19], [-0.66, 2.06, 34.23], [-1.64, 3.74, 34.19], [0.03, 4.96, 33.76], [-3.5, 1.39, 32.81], [0.5, 1.39, 32.81], [-1.48, 4.85, 32.8]], "relaxed_positions_A": [[-2.9, 0.04, 6.52], [-1.45, 4.21, 7.7], [-2.9, 1.66, 7.76], [-1.45, 0.85, 9.0], [-2.91, 3.34, 8.94], [-1.45, 4.18, 10.24], [-2.91, 1.69, 10.28], [0.0, 5.03, 11.58], [-1.45, 2.52, 11.58], [-1.45, 0.84, 12.92], [-2.91, 3.36, 12.92], [-1.45, 4.19, 14.21], [-2.91, 1.68, 14.21], [-1.45, 0.84, 15.51], [-2.91, 3.36, 15.51], [-2.91, 0.0, 16.84], [-1.45, 2.52, 16.84], [-1.45, 4.19, 18.17], [-2.91, 1.68, 18.17], [-1.45, 0.84, 19.47], [-2.91, 3.36, 19.47], [-1.45, 4.19, 20.76], [-2.91, 1.68, 20.76], [-2.91, 0.0, 22.09], [-1.45, 2.52, 22.09], [-1.45, 0.84, 23.43], [-2.91, 3.36, 23.43], [-1.45, 4.19, 24.72], [-2.91, 1.68, 24.72], [-1.45, 0.84, 26.01], [-2.91, 3.36, 26.01], [-2.91, 0.0, 27.34], [-1.45, 2.52, 27.35], [-1.46, 4.19, 28.69], [-2.9, 1.68, 28.69], [-1.45, 0.81, 29.97], [-2.94, 3.37, 29.98], [-1.45, 4.28, 31.3], [-2.98, 1.63, 31.3], [-1.39, 2.48, 32.23], [0.0, 0.04, 6.52], [1.46, 4.21, 7.7], [0.0, 1.66, 7.76], [-4.36, 0.85, 9.0], [0.0, 3.34, 8.94], [1.45, 4.18, 10.24], [0.0, 1.69, 10.28], [-2.9, 5.03, 11.58], [1.45, 2.52, 11.58], [-4.36, 0.84, 12.92], [0.0, 3.36, 12.92], [1.45, 4.19, 14.21], [0.0, 1.68, 14.21], [-4.36, 0.84, 15.51], [0.0, 3.36, 15.51], [0.0, 0.0, 16.84], [1.45, 2.52, 16.84], [1.45, 4.19, 18.17], [0.0, 1.68, 18.17], [-4.36, 0.84, 19.47], [0.0, 3.36, 19.47], [1.45, 4.19, 20.76], [0.0, 1.68, 20.76], [0.0, 0.0, 22.09], [1.45, 2.52, 22.09], [-4.36, 0.84, 23.43], [0.0, 3.36, 23.43], [1.45, 4.19, 24.72], [0.0, 1.68, 24.72], [-4.36, 0.84, 26.01], [0.0, 3.36, 26.01], [0.0, 0.0, 27.34], [1.45, 2.51, 27.34], [1.45, 4.19, 28.66], [0.0, 1.68, 28.69], [-4.35, 0.84, 29.95], [0.02, 3.37, 29.97], [1.43, 4.21, 31.15], [0.1, 1.62, 31.27], [2.03, 3.87, 32.95], [1.16, 4.36, 43.9], [-0.45, 0.08, 43.61], [-3.05, 0.08, 43.61], [1.16, 2.86, 43.61], [-3.18, 1.86, 43.18], [-0.32, 1.86, 43.18], [-1.75, 4.34, 43.19], [-1.75, 2.68, 43.14], [0.26, 0.5, 42.14], [-3.77, 0.5, 42.14], [1.16, 2.04, 42.14], [-1.76, 2.7, 41.69], [2.05, 4.89, 40.93], [0.25, 4.89, 40.93], [1.16, 3.33, 40.93], [-1.75, 2.69, 40.23], [-0.34, 3.5, 39.89], [-3.16, 3.51, 39.89], [-1.76, 1.06, 39.89], [-0.26, 0.2, 39.29], [-3.25, 0.19, 39.29], [1.16, 2.65, 39.29], [-4.66, 1.01, 39.03], [0.24, 3.85, 38.23], [2.06, 3.83, 38.23], [-1.74, 0.39, 38.23], [-4.66, 1.01, 37.6], [-0.81, 3.24, 36.96], [-2.71, 3.24, 36.94], [-1.75, 1.6, 36.96], [-4.63, 1.0, 36.14], [-3.23, 1.85, 35.88], [-0.23, 1.81, 35.91], [-1.77, 4.39, 35.89], [-0.26, 3.51, 35.28], [-3.25, 3.55, 35.24], [-1.71, 0.98, 35.28], [1.08, 4.41, 34.83], [-2.6, 2.1, 34.2], [-0.67, 2.07, 34.24], [-1.66, 3.73, 34.2], [0.07, 4.98, 33.78], [-3.5, 1.4, 32.8], [0.51, 1.39, 32.8], [-1.5, 4.85, 32.8]], "largest_force_eV_per_A": 0.076}, "notes_on_the_results": {"warnings": ["The slab of MgMoN₂ carries a field, by which its levels are put 0.32 eV lower at the interface than in its middle. The values are less sure for that.", "Alone, the slab of MgMoN₂ has states deep in its gap, as a face that isn't fully reconstructed does. Its bare levels, the dipole and the work may therefore be far from a real surface's, and so may the line-up where the crystals hardly bond.", "The joined cell has rearranged, moving an atom of Mg in MgMoN₂ by 1.5 Å and an atom of B in B₁₃C₂ by 1.3 Å, and another search could end elsewhere.", "The crystals have begun to react or mix, and the values include that. These atoms have lost at least half of their shortest bonds to their own crystal, and are bonded to the other: 1 Mg of MgMoN₂ (from N to C)."]}, "run_times": ["structure search with the learned potential PET-MAD and D3 (125 atoms): 311 s on 16 vCPUs (Intel Xeon).", "r²SCAN+rVV10 potentials and edges of a bulk crystal in our DFT code (8 atoms): 4 s on 16 vCPUs (AMD EPYC).", "HSE06 band edges of a bulk crystal in our DFT code (8 atoms): 5 s on 16 vCPUs (AMD EPYC).", "r²SCAN+rVV10 relaxation of a slab in our DFT code, 5 runs (45 to 125 atoms): 45 to 453 s each on 16 vCPUs (AMD EPYC, Intel Xeon).", "r²SCAN+rVV10 single point of a slab in our DFT code, 5 runs (45 to 125 atoms): 28 to 233 s each on 16 vCPUs (AMD EPYC, Intel Xeon)."]}